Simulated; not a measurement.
{"material": "Pm-3m LaPb₃(110) on F-43m BeTe(110)", "family": "metals on semiconductors and insulators", "design": {"substrate": "BeTe", "film": "LaPb3", "fit": 1}, "method": "One abrupt interface between two stoichiometric slabs in vacuum, at 0 K, with the film strained to the substrate. Indices are on the axes of each space group's standard setting. Each crystal was relaxed beforehand in r²SCAN+rVV10 in VASP. The learned potential PET-MAD ranked its faces and endings, and with D3 chose the arrangement, and but for magnetic metals and some other magnets set the film's thinning and inner displacements and each slab's far face, which DFT holds as they are. r²SCAN+rVV10 in our DFT code (PAW, 480 eV, dipole correction) relaxed up to 6 Å on each side of the interface, and the same atoms of each slab alone, for up to three pairs of endings. The values are those of the pair with the highest work of separation less the cost of its two cuts, which is the potential's less what the bare slabs gain in DFT. Band edges are those of the unstrained bulk crystals in HSE06, plus any spin–orbit shift from r²SCAN in VASP, lined up by the atoms' potentials in each slab's middle, and followed to the interface along any field there.", "check_against_measurements": {"summary": "The barriers were compared with published measurements on 249 pairs, whatever face was measured and with a pair's two barriers related by its measured gap, and were 0.45 eV off for electrons and 0.53 for holes (root mean square), with the largest misses on wide gaps. Their differences between two substrates under one metal beat predicting none, though for electrons only narrowly without the gaps of over 5 eV, but those between two metals on one substrate didn't: they were 0.44 eV off against 0.38, though 70% of those measured at 0.2 eV or more had the right sign. The works were compared with those of 62 pairs, mostly from liquid drops on ceramics or glass and then raised by 28% (the median by which the solid metals' calculated surface energies exceed their liquids' measured surface tensions), and were 0.76 J/m² too high on average, most of all on nitrides, SiC and diamond, and their differences were worse than predicting none (1.04 against 0.54 J/m²). The dipole is unchecked. Where two metals' barriers were calculated to differ by 0.65 eV or more, the measured difference was typically a third of that, so a ranking of metals is the calculation's, and may not hold in real contacts. The 25 electron barriers that were calculated at 0.6 eV or less, with 1.5 eV or more for holes, were 0.5 eV too low on average. About a fifth of the library was added after this comparison: most of its magnets, ordered alloys and semimetals, every crystal of over 24 atoms, and those with Pr, Nd or a noble gas. Eleven electron barriers with those metals, seven of them Cr's, were then 0.77 eV off, or 0.43 without Cr on BN, which was 2.2 eV too low. Three more were stopped unfinished.", "properties": {"electron barrier": {"bar": "missed, with an error in a change of substrate of 0.63 eV, against a bar of 0.40 and 1.31 for predicting no change", "least_change_taken_as_resolved": "0.65 eV"}, "hole barrier": {"bar": "missed, with an error in a change of substrate of 0.80 eV, against a bar of 0.40 and 1.71 for predicting no change", "least_change_taken_as_resolved": "0.8 eV"}}, "failed": {"a barrier's change between two metals on one substrate": "an error of 0.44 eV, against a bar of 0.40 and 0.38 for predicting no change", "work of separation": "an error in a change of 1.04 J/m², against a bar of 0.45 and 0.54 for predicting no change"}}, "known_limit": "Against measurements of liquid metals on crystals with a gap, this method's works of separation did worse than predicting no change. They are those of ideal, clean faces, and can be many times the measured ones, above all on diamond, SiC and nitrides. Our DFT code often warns that a k-mesh, which is shifted off Γ, lacks the crystal's symmetry. For 107 bulk crystals with that warning, the HSE06 gaps were within 0.1 eV of VASP's. Its effect on the slabs is untested.", "warnings": ["Nothing tests how far the two crystals would react in time, or whether this interface could be grown. Other faces, endings or oxygen contents can give very different values."], "substrate": {"formula": "BeTe", "space_group": "F-43m", "lattice_lengths_A": [5.645, 5.645, 5.645], "face": "(110)", "cells_in_the_ending": 1, "outer_planes_before_relaxing": "BeTe, BeTe at 2.0 Å", "on_the_relaxed_bare_face": "each element's outermost atom lies at a depth of 0.0 Å for Te and 0.6 Å for Be", "hse06_gap_eV": 2.38, "r2scan_rvv10_gap_without_spin_orbit_coupling_eV": 2.3, "spin_orbit_coupling_included": true, "bare_ionisation_energy_eV": 5.42, "bare_electron_affinity_eV": 3.03}, "film": {"formula": "LaPb3", "space_group": "Pm-3m", "lattice_lengths_A": [4.921, 4.921, 4.921], "face": "(110)", "cells_in_the_ending": 1, "outer_planes_before_relaxing": "LaPb, Pb₂ at 1.7 Å", "on_the_relaxed_bare_face": "each element's outermost atom lies at a depth of 0.0 Å for Pb and 0.5 Å for La", "note": "The lattice lengths are the unstrained crystal's, and the bare levels the strained film's.", "bare_work_function_eV": 3.31}, "fit": "2 cells of LaPb₃(110) on 3 of BeTe(110), with [1-10] along [1-1-2], in 67.6 Å² and 92 atoms; the film is strained by −0.7% and −0.7% in the plane and +0.9% along its normal", "values": {"electron_barrier_eV": 1.15, "hole_barrier_eV": 1.23, "work_of_separation_J_per_m2": 0.6, "shortest_distance_across_A": 2.65, "interface_dipole_eV": -0.87}, "standard_errors": {}, "definitions": {"electron_barrier_eV": "The substrate's conduction edge less the Fermi level.", "hole_barrier_eV": "The Fermi level less the substrate's valence edge.", "work_of_separation_J_per_m2": "The energy to part the interface into two relaxed slabs, with the film still strained.", "shortest_distance_across_A": "The shortest distance between an atom of the substrate and one of the film.", "interface_dipole_eV": "How far joining raises the film's levels against the substrate's, from where a common vacuum level puts them."}, "search": ["the learned potential PET-MAD, with D3's dispersion, relaxed 32 placings of 3 pairs of endings, and has a work of separation of 0.70 J/m² for this one", "BeTe ends, before relaxing and in one cell of its face, in BeTe, BeTe at 2.0 Å", "LaPb₃ ends, before relaxing and in one cell of its face, in LaPb, Pb₂ at 1.7 Å"], "other_endings": ["in the same DFT with LaPb₃ ending in Pb, LaPb at 1.7 Å (the cut goes through a plane of Pb₂, and leaves it partly filled, with Pb), which ranks 0.06 J/m² behind: electron barrier 1.48 eV, hole barrier 0.90 eV, dipole −0.59 eV and work of separation 0.53 J/m², with a bare work function of 3.92 eV for LaPb₃ and Pb–Be nearest across (its joined cell's furthest atom, of Pb, moved 3.31 Å; less sure, for a rearranged joined cell)", "in the same DFT with LaPb₃ ending in Pb₂, LaPb at 1.7 Å, which ranks 0.24 J/m² behind: electron barrier 1.27 eV, hole barrier 1.11 eV, dipole −0.29 eV and work of separation 0.36 J/m², with a bare work function of 4.02 eV for LaPb₃ and Pb–Be nearest across (its joined cell's furthest atom, of Be, moved 0.61 Å)"], "bonding": "shortest distance across 2.65 Å (Pb–Be, the film's atom first); contacts within 1.17 times their covalent radii and 0.7 Å of both atoms' shortest: Pb–Be 3.0 per nm² at 2.65–2.79 Å, La–Te 3.0 per nm² at 3.10–3.30 Å", "structure": {"cell_A": [[3.992, 5.645, 0.0], [-7.983, 5.645, 0.0], [0.0, 0.0, 46.08]], "symbols": "Be Te Be Te Be Te Be Te Be Te Be Te Be Te Be Te Be Te Be Te Be Te Be Te Be Te Be Te Be Te Be Te Be Te Be Te Be Te Be Te Be Te Be Te Be Te Be Te Be Te Be Te Be Te Be Te Be Te Be Te Pb Pb La Pb Pb Pb La Pb Pb Pb La Pb Pb Pb La Pb Pb Pb La Pb Pb Pb La Pb Pb Pb La Pb Pb Pb La Pb", "substrate_atoms": 60, "positions_from_the_learned_potential_A": [[-1.99, 8.06, 7.32], [-3.99, 6.95, 6.68], [-3.99, 5.66, 8.76], [-5.98, 4.24, 8.84], [-1.99, 8.46, 10.83], [-3.99, 7.04, 10.81], [-3.99, 5.64, 12.8], [-5.99, 4.23, 12.8], [-2.0, 8.47, 14.8], [-3.99, 7.06, 14.8], [-3.99, 5.64, 16.79], [-5.99, 4.23, 16.79], [-2.0, 8.47, 18.79], [-3.99, 7.06, 18.79], [-4.0, 5.64, 20.78], [-2.01, 9.88, 20.77], [-2.07, 8.48, 22.74], [-3.99, 7.0, 22.84], [-3.97, 5.46, 24.74], [-2.1, 9.86, 24.75], [-5.98, 8.06, 7.32], [0.01, 1.3, 6.68], [0.0, 0.01, 8.76], [2.0, 4.24, 8.84], [-5.99, 8.46, 10.83], [0.0, 1.4, 10.81], [0.0, 0.0, 12.8], [2.0, 4.23, 12.8], [-5.99, 8.47, 14.8], [0.0, 1.41, 14.8], [-7.98, 5.64, 16.79], [2.0, 4.23, 16.79], [-5.99, 8.47, 18.79], [-0.0, 1.41, 18.79], [-0.0, 0.0, 20.77], [2.0, 4.24, 20.77], [-5.96, 8.41, 22.68], [0.0, 1.43, 22.77], [-0.04, 0.13, 24.83], [2.03, 4.23, 24.64], [-1.99, 2.41, 7.32], [0.01, 6.95, 6.68], [0.0, 5.66, 8.76], [-1.99, 4.24, 8.84], [-1.99, 2.81, 10.83], [0.0, 7.04, 10.81], [-0.0, 5.64, 12.8], [-2.0, 4.23, 12.8], [-2.0, 2.82, 14.8], [0.0, 7.06, 14.8], [0.0, 5.64, 16.79], [-2.0, 4.23, 16.79], [-2.0, 2.82, 18.79], [0.0, 7.06, 18.79], [-0.0, 5.65, 20.76], [-2.0, 4.25, 20.78], [-1.97, 2.84, 22.75], [-0.02, 7.13, 22.74], [-0.04, 5.32, 24.21], [-1.95, 4.11, 24.85], [-3.22, 2.29, 39.4], [-1.12, 5.25, 39.39], [-0.18, 2.36, 37.59], [1.82, 5.18, 37.95], [-1.16, 5.2, 35.98], [-3.18, 2.35, 35.98], [1.81, 5.18, 34.22], [-0.18, 2.36, 34.22], [-3.18, 2.36, 32.46], [-1.18, 5.18, 32.46], [-0.21, 2.39, 30.66], [1.8, 5.24, 30.87], [-1.27, 5.19, 28.99], [-3.03, 2.41, 28.77], [1.73, 5.04, 27.6], [-0.07, 1.99, 26.96], [-7.21, 5.12, 39.4], [-5.12, 8.08, 39.39], [-4.17, 5.18, 37.59], [-2.17, 8.01, 37.95], [-5.15, 8.02, 35.98], [-7.17, 5.17, 35.98], [-2.18, 8.0, 34.22], [-4.17, 5.18, 34.22], [-7.17, 5.18, 32.46], [-5.17, 8.0, 32.46], [-4.18, 5.13, 30.74], [-2.13, 7.95, 30.81], [-5.2, 7.95, 29.05], [-7.16, 5.23, 29.02], [-2.14, 8.11, 27.51], [-4.17, 5.44, 27.38]], "relaxed_positions_A": [[-1.99, 8.06, 7.32], [-3.99, 6.95, 6.68], [-3.99, 5.66, 8.76], [-5.98, 4.24, 8.84], [-1.99, 8.46, 10.83], [-3.99, 7.04, 10.81], [-3.99, 5.64, 12.8], [-5.99, 4.23, 12.8], [-2.0, 8.47, 14.8], [-3.99, 7.06, 14.8], [-3.99, 5.64, 16.79], [-5.99, 4.23, 16.79], [-2.0, 8.47, 18.79], [-3.99, 7.06, 18.79], [-3.99, 5.64, 20.79], [-2.01, 9.88, 20.77], [-2.06, 8.5, 22.76], [-3.99, 7.02, 22.82], [-3.97, 5.52, 24.78], [-2.08, 9.89, 24.76], [-5.98, 8.06, 7.32], [0.01, 1.3, 6.68], [0.0, 0.01, 8.76], [2.0, 4.24, 8.84], [-5.99, 8.46, 10.83], [0.0, 1.4, 10.81], [0.0, 0.0, 12.8], [2.0, 4.23, 12.8], [-5.99, 8.47, 14.8], [0.0, 1.41, 14.8], [-7.98, 5.64, 16.79], [2.0, 4.23, 16.79], [-5.99, 8.47, 18.79], [0.0, 1.41, 18.79], [0.0, 0.01, 20.78], [2.0, 4.24, 20.76], [-5.97, 8.41, 22.69], [0.01, 1.42, 22.78], [-0.05, 0.14, 24.87], [2.04, 4.22, 24.63], [-1.99, 2.41, 7.32], [0.01, 6.95, 6.68], [0.0, 5.66, 8.76], [-1.99, 4.24, 8.84], [-1.99, 2.81, 10.83], [0.0, 7.04, 10.81], [0.0, 5.64, 12.8], [-2.0, 4.23, 12.8], [-2.0, 2.82, 14.8], [0.0, 7.06, 14.8], [0.0, 5.64, 16.79], [-2.0, 4.23, 16.79], [-2.0, 2.82, 18.79], [0.0, 7.06, 18.79], [-0.0, 5.65, 20.76], [-1.99, 4.24, 20.78], [-1.95, 2.84, 22.77], [-0.02, 7.13, 22.74], [-0.03, 5.31, 24.23], [-1.96, 4.13, 24.85], [-3.23, 2.25, 39.51], [-1.13, 5.21, 39.49], [-0.19, 2.32, 37.7], [1.81, 5.14, 38.05], [-1.17, 5.16, 36.08], [-3.19, 2.3, 36.08], [1.8, 5.14, 34.33], [-0.19, 2.32, 34.33], [-3.19, 2.32, 32.57], [-1.19, 5.14, 32.57], [-0.19, 2.37, 30.75], [1.8, 5.22, 30.95], [-1.27, 5.18, 29.04], [-3.03, 2.34, 28.87], [1.7, 4.92, 27.64], [-0.12, 1.92, 27.02], [-7.22, 5.07, 39.51], [-5.12, 8.03, 39.49], [-4.18, 5.14, 37.7], [-2.18, 7.96, 38.05], [-5.16, 7.98, 36.08], [-7.18, 5.13, 36.08], [-2.19, 7.96, 34.33], [-4.18, 5.14, 34.33], [-7.18, 5.14, 32.57], [-5.18, 7.96, 32.57], [-4.18, 5.1, 30.82], [-2.14, 7.93, 30.89], [-5.16, 7.91, 29.12], [-7.19, 5.2, 29.08], [-2.14, 8.11, 27.54], [-4.15, 5.43, 27.42]], "largest_force_eV_per_A": 0.024}, "run_times": ["structure search with the learned potential PET-MAD and D3 (92 atoms): 408 s on 16 vCPUs (AMD EPYC).", "r²SCAN+rVV10 potentials and edges of a bulk crystal in our DFT code (2 atoms): 4 s on 16 vCPUs (AMD EPYC).", "HSE06 band edges of a bulk crystal in our DFT code (2 atoms): 6 s on 16 vCPUs (Intel Xeon).", "r²SCAN+rVV10 relaxation of a slab in our DFT code, 7 runs (32 to 92 atoms): 26 to 180 s each on 16 vCPUs (AMD EPYC, Intel Xeon).", "r²SCAN+rVV10 single point of a slab in our DFT code, 7 runs (32 to 92 atoms): 35 to 570 s each on 16 vCPUs (AMD EPYC, Intel Xeon)."]}